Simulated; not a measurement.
{"material": "Fm-3m YB₁₂(110) on R-3 ZnPdF₆(01-12)", "family": "metals on semiconductors and insulators", "design": {"substrate": "ZnPdF6", "film": "YB12", "fit": 1}, "method": "One abrupt interface between two stoichiometric slabs in vacuum, at 0 K, with the film strained to the substrate. Indices are on the axes of each space group's standard setting. Each crystal was relaxed beforehand in r²SCAN+rVV10 in VASP. The learned potential PET-MAD ranked its faces and endings, and with D3 chose the arrangement, and but for magnetic metals and some other magnets set the film's thinning and inner displacements and each slab's far face, which DFT holds as they are. r²SCAN+rVV10 in our DFT code (PAW, 480 eV, dipole correction) relaxed up to 6 Å on each side of the interface, and the same atoms of each slab alone, for up to three pairs of endings. The values are those of the pair with the highest work of separation less the cost of its two cuts, which is the potential's less what the bare slabs gain in DFT. Band edges are those of the unstrained bulk crystals in HSE06, plus any spin–orbit shift from r²SCAN in VASP, lined up by the atoms' potentials in each slab's middle, and followed to the interface along any field there.", "check_against_measurements": {"summary": "The barriers were compared with published measurements on 249 pairs, whatever face was measured and with a pair's two barriers related by its measured gap, and were 0.45 eV off for electrons and 0.53 for holes (root mean square), with the largest misses on wide gaps. Their differences between two substrates under one metal beat predicting none, though for electrons only narrowly without the gaps of over 5 eV, but those between two metals on one substrate didn't: they were 0.44 eV off against 0.38, though 70% of those measured at 0.2 eV or more had the right sign. The works were compared with those of 62 pairs, mostly from liquid drops on ceramics or glass and then raised by 28% (the median by which the solid metals' calculated surface energies exceed their liquids' measured surface tensions), and were 0.76 J/m² too high on average, most of all on nitrides, SiC and diamond, and their differences were worse than predicting none (1.04 against 0.54 J/m²). The dipole is unchecked. Where two metals' barriers were calculated to differ by 0.65 eV or more, the measured difference was typically a third of that, so a ranking of metals is the calculation's, and may not hold in real contacts. The 25 electron barriers that were calculated at 0.6 eV or less, with 1.5 eV or more for holes, were 0.5 eV too low on average. About a fifth of the library was added after this comparison: most of its magnets, ordered alloys and semimetals, every crystal of over 24 atoms, and those with Pr, Nd or a noble gas. Eleven electron barriers with those metals, seven of them Cr's, were then 0.77 eV off, or 0.43 without Cr on BN, which was 2.2 eV too low. Three more were stopped unfinished.", "properties": {"electron barrier": {"bar": "missed, with an error in a change of substrate of 0.63 eV, against a bar of 0.40 and 1.31 for predicting no change", "least_change_taken_as_resolved": "0.65 eV"}, "hole barrier": {"bar": "missed, with an error in a change of substrate of 0.80 eV, against a bar of 0.40 and 1.71 for predicting no change", "least_change_taken_as_resolved": "0.8 eV"}}, "failed": {"a barrier's change between two metals on one substrate": "an error of 0.44 eV, against a bar of 0.40 and 0.38 for predicting no change", "work of separation": "an error in a change of 1.04 J/m², against a bar of 0.45 and 0.54 for predicting no change"}}, "known_limit": "Against measurements of liquid metals on crystals with a gap, this method's works of separation did worse than predicting no change. They are those of ideal, clean faces, and can be many times the measured ones, above all on diamond, SiC and nitrides. Our DFT code often warns that a k-mesh, which is shifted off Γ, lacks the crystal's symmetry. For 107 bulk crystals with that warning, the HSE06 gaps were within 0.1 eV of VASP's. Its effect on the slabs is untested.", "warnings": ["Nothing tests how far the two crystals would react in time, or whether this interface could be grown. Other faces, endings or oxygen contents can give very different values."], "caution": "Some of these results are doubtful; see the notes after them.", "substrate": {"formula": "ZnPdF6", "space_group": "R-3", "lattice_lengths_A": [4.864, 4.864, 13.649], "face": "(01-12)", "cells_in_the_ending": 1, "outer_planes_before_relaxing": "F, F₂ at 1.2 Å, ZnPd at 1.7 Å, F₂ at 2.3 Å (the cut goes through a plane of F₂, and leaves it partly filled, with F)", "on_the_relaxed_bare_face": "each element's outermost atom lies at a depth of 0.0 Å for F, 1.7 Å for Pd and 1.9 Å for Zn", "hse06_gap_eV": 3.9, "r2scan_rvv10_gap_without_spin_orbit_coupling_eV": 2.19, "spin_orbit_coupling_included": true, "bare_ionisation_energy_eV": 11.01, "bare_electron_affinity_eV": 7.11}, "film": {"formula": "YB12", "space_group": "Fm-3m", "lattice_lengths_A": [7.488, 7.488, 7.488], "face": "(110)", "cells_in_the_ending": 1, "outer_planes_before_relaxing": "YB₂, B₅ at 0.9 Å, B₅ at 1.8 Å, YB₂ at 2.6 Å", "on_the_relaxed_bare_face": "each element's outermost atom lies at a depth of 0.0 Å for Y and 0.2 Å for B", "note": "The lattice lengths are the unstrained crystal's, and the bare levels the strained film's.", "bare_work_function_eV": 3.25}, "fit": "2 cells of YB₁₂(110) on 3 of ZnPdF₆(01-12), with [1-10] along [01-1-1], in 78.0 Å² and 248 atoms; the film is strained by +1.0% and −2.5% in the plane and +0.6% along its normal", "values": {"electron_barrier_eV": 0.75, "hole_barrier_eV": 3.16, "work_of_separation_J_per_m2": 4.29, "shortest_distance_across_A": 1.35, "interface_dipole_eV": -4.61}, "standard_errors": {}, "definitions": {"electron_barrier_eV": "The substrate's conduction edge less the Fermi level.", "hole_barrier_eV": "The Fermi level less the substrate's valence edge.", "work_of_separation_J_per_m2": "The energy to part the interface into two relaxed slabs, with the film still strained.", "shortest_distance_across_A": "The shortest distance between an atom of the substrate and one of the film.", "interface_dipole_eV": "How far joining raises the film's levels against the substrate's, from where a common vacuum level puts them."}, "search": ["the learned potential PET-MAD, with D3's dispersion, relaxed 32 placings of 3 pairs of endings, and has a work of separation of 4.57 J/m² for this one", "ZnPdF₆ ends, before relaxing and in one cell of its face, in F, F₂ at 1.2 Å, ZnPd at 1.7 Å, F₂ at 2.3 Å (the cut goes through a plane of F₂, and leaves it partly filled, with F)", "YB₁₂ ends, before relaxing and in one cell of its face, in YB₂, B₅ at 0.9 Å, B₅ at 1.8 Å, YB₂ at 2.6 Å"], "other_endings": ["in the same DFT with YB₁₂ ending in B₅, B₅ at 0.9 Å, YB₂ at 1.8 Å, B₅ at 2.7 Å, which ranks 0.99 J/m² behind: electron barrier 0.74 eV, hole barrier 3.16 eV, dipole −2.32 eV and work of separation 3.31 J/m², with a bare work function of 5.53 eV for YB₁₂ and B–F nearest across (its joined cell's furthest atom, of F, moved 3.92 Å; less sure, for a rearranged joined cell and the start of a reaction or of mixing)"], "bonding": "shortest distance across 1.35 Å (B–F, the film's atom first); contacts within 1.17 times their covalent radii and 0.7 Å of both atoms' shortest: B–F 6.4 per nm² at 1.35–1.41 Å, Y–F 7.7 per nm² at 2.08–2.16 Å", "structure": {"cell_A": [[0.0, 5.347, 0.0], [-14.593, 0.0, 0.0], [0.0, 0.0, 46.08]], "symbols": "F F F Zn Pd F F F F F F Zn Pd F F F F F F Zn Pd F F F F F F Zn Pd F F F F F F Zn Pd F F F F F F Zn Pd F F F F F F Zn Pd F F F F F F Zn Pd F F F F F F Zn Pd F F F F F F Zn Pd F F F F F F Zn Pd F F F F F F Zn Pd F F F F F F Zn Pd F F F F F F Zn Pd F F F F F F Zn Pd F F F F F F Zn Pd F F F F F F Zn Pd F F F F F F Zn Pd F F F B B B B B B B B B B Y B B B B B B B B B B B B Y B B B B B B B B B B B B Y B B B B B B B B B B B B Y B B B B B B B B B B B B Y B B B B B B B B B B B B Y B B B B B B B B B B B B Y B B B B B B B B B B B B Y B B", "substrate_atoms": 144, "positions_from_the_learned_potential_A": [[-9.03, 2.52, 6.84], [-6.42, 3.33, 7.99], [-5.75, 0.67, 7.98], [-7.23, 4.96, 8.73], [-9.74, 2.31, 8.54], [-8.9, 3.96, 9.08], [-8.2, 1.28, 9.07], [-5.62, 2.07, 10.35], [-6.48, 4.76, 10.53], [-8.84, 0.15, 11.64], [-8.1, 2.87, 11.67], [-9.74, 1.85, 12.2], [-7.29, 4.52, 12.25], [-6.5, 0.83, 12.8], [-5.73, 3.56, 12.81], [-8.06, 4.28, 13.98], [-8.96, 1.62, 14.08], [-6.43, 2.34, 15.25], [-5.66, 5.07, 15.27], [-7.3, 4.05, 15.82], [-9.73, 1.38, 15.82], [-8.93, 3.04, 16.38], [-8.17, 0.42, 16.4], [-5.63, 1.15, 17.57], [-6.53, 3.83, 17.66], [-8.86, 4.55, 18.83], [-8.09, 1.94, 18.85], [-9.73, 0.92, 19.41], [-7.3, 3.59, 19.41], [-6.5, 5.25, 19.96], [-5.73, 2.63, 19.98], [-8.06, 3.36, 21.15], [-8.96, 0.7, 21.25], [-6.43, 1.42, 22.42], [-5.66, 4.15, 22.43], [-7.21, 3.13, 22.85], [-9.74, 0.48, 23.0], [-8.91, 2.19, 23.66], [-8.24, 4.72, 23.75], [-5.84, 0.3, 24.99], [-6.56, 2.95, 24.73], [-8.56, 2.9, 26.54], [-7.92, 0.32, 27.34], [-9.48, 3.68, 25.09], [-7.22, 1.57, 25.91], [-5.79, 4.02, 27.56], [-5.25, 1.13, 27.79], [-6.97, 2.45, 29.16], [-4.17, 2.52, 6.84], [-1.56, 3.33, 7.99], [-0.88, 0.67, 7.98], [-2.36, 4.96, 8.73], [-4.88, 2.31, 8.54], [-4.03, 3.96, 9.08], [-3.33, 1.28, 9.07], [-0.75, 2.07, 10.35], [-1.61, 4.76, 10.53], [-3.97, 0.15, 11.64], [-3.23, 2.87, 11.67], [-4.88, 1.85, 12.2], [-2.43, 4.52, 12.25], [-1.64, 0.83, 12.8], [-0.87, 3.56, 12.81], [-3.2, 4.28, 13.98], [-4.1, 1.62, 14.08], [-1.56, 2.34, 15.25], [-0.8, 5.07, 15.27], [-2.43, 4.05, 15.82], [-4.86, 1.38, 15.82], [-4.07, 3.04, 16.38], [-3.3, 0.42, 16.4], [-0.77, 1.15, 17.57], [-1.66, 3.83, 17.66], [-4.0, 4.55, 18.83], [-3.23, 1.94, 18.85], [-4.86, 0.92, 19.41], [-2.43, 3.59, 19.41], [-1.64, 5.25, 19.96], [-0.87, 2.63, 19.98], [-3.2, 3.36, 21.15], [-4.1, 0.7, 21.25], [-1.56, 1.42, 22.42], [-0.8, 4.15, 22.43], [-2.43, 3.13, 22.95], [-4.87, 0.46, 23.01], [-4.05, 2.12, 23.57], [-3.39, 4.74, 23.63], [-0.64, 0.31, 24.83], [-1.61, 3.08, 24.82], [-3.25, 4.34, 27.94], [-3.25, 0.77, 25.68], [-4.62, 5.09, 26.46], [-2.14, 2.17, 26.47], [-0.96, 3.36, 27.47], [-0.62, 0.48, 27.64], [-2.78, 1.41, 28.24], [-13.89, 2.52, 6.84], [-11.29, 3.33, 7.99], [-10.61, 0.67, 7.98], [-12.09, 4.96, 8.73], [-0.01, 2.31, 8.54], [-13.76, 3.96, 9.08], [-13.06, 1.28, 9.07], [-10.48, 2.07, 10.35], [-11.34, 4.76, 10.53], [-13.7, 0.15, 11.64], [-12.96, 2.87, 11.67], [-0.01, 1.85, 12.2], [-12.16, 4.52, 12.25], [-11.37, 0.83, 12.8], [-10.6, 3.56, 12.81], [-12.93, 4.28, 13.98], [-13.83, 1.62, 14.08], [-11.29, 2.34, 15.25], [-10.52, 5.07, 15.27], [-12.16, 4.05, 15.82], [0.0, 1.38, 15.82], [-13.8, 3.04, 16.38], [-13.03, 0.42, 16.4], [-10.5, 1.15, 17.57], [-11.39, 3.83, 17.66], [-13.72, 4.55, 18.83], [-12.96, 1.94, 18.85], [0.0, 0.92, 19.41], [-12.16, 3.59, 19.41], [-11.37, 5.25, 19.96], [-10.6, 2.63, 19.98], [-12.93, 3.36, 21.15], [-13.83, 0.7, 21.25], [-11.29, 1.42, 22.42], [-10.52, 4.15, 22.43], [-12.19, 3.14, 22.93], [-14.58, 0.46, 22.98], [-13.74, 2.1, 23.49], [-13.03, 4.8, 23.66], [-10.39, 0.05, 24.84], [-11.18, 2.69, 24.96], [-13.64, 2.88, 25.75], [-12.94, 4.78, 27.5], [-14.56, 4.51, 26.2], [-12.1, 2.25, 26.72], [-10.34, 4.3, 27.9], [-10.56, 1.46, 27.93], [-13.14, 2.11, 28.42], [-14.16, 3.24, 39.1], [-4.07, 4.56, 39.24], [-1.71, 0.74, 39.06], [-2.36, 4.56, 39.24], [-4.73, 0.74, 39.05], [-5.41, 3.71, 38.53], [-0.57, 1.87, 38.65], [-1.02, 3.7, 38.52], [-5.86, 1.87, 38.65], [-3.22, 0.38, 38.31], [-3.21, 2.78, 37.5], [-14.16, 4.49, 37.77], [-14.16, 0.85, 37.66], [-3.22, 0.29, 36.6], [-0.69, 1.85, 36.66], [-5.57, 3.66, 36.71], [-5.74, 1.85, 36.66], [-0.86, 3.66, 36.71], [-1.89, 1.01, 35.76], [-4.4, 4.56, 35.82], [-4.54, 1.01, 35.76], [-2.03, 4.56, 35.82], [-14.16, 2.88, 35.8], [-6.86, 0.1, 34.92], [-3.21, 1.92, 34.92], [-3.22, 3.63, 34.91], [-6.87, 2.86, 34.06], [-4.5, 4.59, 34.03], [-1.9, 1.04, 34.01], [-1.94, 4.6, 34.03], [-4.55, 1.05, 34.03], [-5.72, 3.77, 33.07], [-0.7, 1.88, 33.1], [-0.74, 3.76, 33.1], [-5.75, 1.89, 33.12], [-3.23, 0.18, 33.27], [-3.22, 2.83, 32.36], [-6.87, 4.7, 31.93], [-6.87, 1.11, 31.88], [-3.28, 0.16, 31.63], [-0.92, 1.95, 31.23], [-5.53, 3.76, 31.24], [-5.45, 2.01, 31.35], [-1.0, 3.73, 31.23], [-2.21, 1.0, 30.65], [-4.2, 4.65, 30.48], [-4.15, 1.14, 30.54], [-2.3, 4.63, 30.57], [-6.89, 2.63, 30.57], [-6.62, 0.05, 29.04], [-3.44, 2.07, 29.27], [-3.48, 3.76, 29.17], [-6.86, 3.24, 39.1], [-11.36, 4.56, 39.24], [-9.0, 0.74, 39.06], [-9.65, 4.56, 39.24], [-12.03, 0.74, 39.05], [-12.7, 3.71, 38.53], [-7.87, 1.87, 38.65], [-8.32, 3.7, 38.52], [-13.16, 1.87, 38.65], [-10.51, 0.38, 38.31], [-10.51, 2.78, 37.5], [-6.86, 4.49, 37.77], [-6.86, 0.85, 37.66], [-10.51, 0.29, 36.6], [-7.99, 1.85, 36.66], [-12.87, 3.66, 36.71], [-13.04, 1.85, 36.66], [-8.15, 3.66, 36.71], [-9.19, 1.01, 35.76], [-11.7, 4.56, 35.82], [-11.83, 1.01, 35.76], [-9.32, 4.56, 35.82], [-6.86, 2.88, 35.8], [-14.16, 0.1, 34.92], [-10.51, 1.92, 34.92], [-10.51, 3.63, 34.91], [-14.16, 2.86, 34.05], [-11.77, 4.59, 34.02], [-9.18, 1.04, 34.03], [-9.24, 4.58, 34.03], [-11.83, 1.04, 34.01], [-12.97, 3.75, 33.09], [-7.98, 1.89, 33.13], [-8.01, 3.77, 33.06], [-13.02, 1.88, 33.12], [-10.49, 0.19, 33.25], [-10.51, 2.84, 32.36], [-14.15, 4.59, 31.9], [-14.14, 1.04, 31.93], [-10.45, 0.18, 31.61], [-8.31, 2.02, 31.37], [-12.72, 3.74, 31.2], [-12.76, 1.95, 31.27], [-8.21, 3.77, 31.23], [-9.58, 1.14, 30.5], [-11.42, 4.66, 30.52], [-11.46, 1.05, 30.57], [-9.53, 4.65, 30.48], [-14.15, 2.95, 30.76], [-13.88, 0.22, 29.23], [-10.26, 2.03, 29.18], [-10.22, 3.74, 29.11]], "relaxed_positions_A": [[-9.03, 2.52, 6.84], [-6.42, 3.33, 7.99], [-5.75, 0.67, 7.98], [-7.23, 4.96, 8.73], [-9.74, 2.31, 8.54], [-8.9, 3.96, 9.08], [-8.2, 1.28, 9.07], [-5.62, 2.07, 10.35], [-6.48, 4.76, 10.53], [-8.84, 0.15, 11.64], [-8.1, 2.87, 11.67], [-9.74, 1.85, 12.2], [-7.29, 4.52, 12.25], [-6.5, 0.83, 12.8], [-5.73, 3.56, 12.81], [-8.06, 4.28, 13.98], [-8.96, 1.62, 14.08], [-6.43, 2.34, 15.25], [-5.66, 5.07, 15.27], [-7.3, 4.05, 15.82], [-9.73, 1.38, 15.82], [-8.93, 3.04, 16.38], [-8.17, 0.42, 16.4], [-5.63, 1.15, 17.57], [-6.53, 3.83, 17.66], [-8.86, 4.55, 18.83], [-8.09, 1.94, 18.85], [-9.73, 0.92, 19.41], [-7.3, 3.59, 19.41], [-6.5, 5.25, 19.96], [-5.73, 2.63, 19.98], [-8.06, 3.36, 21.15], [-8.96, 0.7, 21.25], [-6.43, 1.42, 22.42], [-5.66, 4.15, 22.43], [-7.2, 3.15, 22.9], [-9.69, 0.54, 23.03], [-8.85, 2.38, 23.74], [-8.16, 4.83, 23.76], [-5.88, 0.35, 25.1], [-6.43, 3.01, 24.77], [-8.5, 3.04, 26.57], [-7.99, 0.43, 27.32], [-9.45, 3.78, 25.09], [-7.21, 1.68, 25.92], [-5.87, 4.06, 27.59], [-5.36, 1.15, 27.83], [-6.96, 2.55, 29.25], [-4.17, 2.52, 6.84], [-1.56, 3.33, 7.99], [-0.88, 0.67, 7.98], [-2.36, 4.96, 8.73], [-4.88, 2.31, 8.54], [-4.03, 3.96, 9.08], [-3.33, 1.28, 9.07], [-0.75, 2.07, 10.35], [-1.61, 4.76, 10.53], [-3.97, 0.15, 11.64], [-3.23, 2.87, 11.67], [-4.88, 1.85, 12.2], [-2.43, 4.52, 12.25], [-1.64, 0.83, 12.8], [-0.87, 3.56, 12.81], [-3.2, 4.28, 13.98], [-4.1, 1.62, 14.08], [-1.56, 2.34, 15.25], [-0.8, 5.07, 15.27], [-2.43, 4.05, 15.82], [-4.86, 1.38, 15.82], [-4.07, 3.04, 16.38], [-3.3, 0.42, 16.4], [-0.77, 1.15, 17.57], [-1.66, 3.83, 17.66], [-4.0, 4.55, 18.83], [-3.23, 1.94, 18.85], [-4.86, 0.92, 19.41], [-2.43, 3.59, 19.41], [-1.64, 5.25, 19.96], [-0.87, 2.63, 19.98], [-3.2, 3.36, 21.15], [-4.1, 0.7, 21.25], [-1.56, 1.42, 22.42], [-0.8, 4.15, 22.43], [-2.44, 3.12, 22.98], [-4.88, 0.46, 23.06], [-4.03, 2.12, 23.63], [-3.35, 4.75, 23.65], [-0.65, 0.32, 24.81], [-1.56, 3.07, 24.84], [-3.33, 4.26, 27.96], [-3.26, 0.71, 25.67], [-4.65, 5.12, 26.54], [-2.18, 2.15, 26.46], [-1.0, 3.34, 27.48], [-0.65, 0.47, 27.6], [-2.94, 1.36, 28.16], [-13.89, 2.52, 6.84], [-11.29, 3.33, 7.99], [-10.61, 0.67, 7.98], [-12.09, 4.96, 8.73], [-0.01, 2.31, 8.54], [-13.76, 3.96, 9.08], [-13.06, 1.28, 9.07], [-10.48, 2.07, 10.35], [-11.34, 4.76, 10.53], [-13.7, 0.15, 11.64], [-12.96, 2.87, 11.67], [-0.01, 1.85, 12.2], [-12.16, 4.52, 12.25], [-11.37, 0.83, 12.8], [-10.6, 3.56, 12.81], [-12.93, 4.28, 13.98], [-13.83, 1.62, 14.08], [-11.29, 2.34, 15.25], [-10.52, 5.07, 15.27], [-12.16, 4.05, 15.82], [0.0, 1.38, 15.82], [-13.8, 3.04, 16.38], [-13.03, 0.42, 16.4], [-10.5, 1.15, 17.57], [-11.39, 3.83, 17.66], [-13.72, 4.55, 18.83], [-12.96, 1.94, 18.85], [0.0, 0.92, 19.41], [-12.16, 3.59, 19.41], [-11.37, 5.25, 19.96], [-10.6, 2.63, 19.98], [-12.93, 3.36, 21.15], [-13.83, 0.7, 21.25], [-11.29, 1.42, 22.42], [-10.52, 4.15, 22.43], [-12.11, 3.14, 22.95], [-14.57, 0.46, 22.98], [-13.72, 2.1, 23.47], [-13.03, 4.79, 23.65], [-10.34, 0.16, 24.87], [-11.16, 2.77, 25.04], [-13.64, 2.88, 25.76], [-13.0, 4.75, 27.52], [-14.63, 4.48, 26.18], [-12.11, 2.29, 26.76], [-10.37, 4.25, 27.96], [-10.57, 1.47, 27.93], [-13.21, 2.11, 28.47], [-14.13, 3.27, 39.17], [-4.04, 4.59, 39.31], [-1.68, 0.78, 39.14], [-2.33, 4.59, 39.31], [-4.71, 0.77, 39.13], [-5.38, 3.74, 38.6], [-0.54, 1.9, 38.72], [-1.0, 3.74, 38.59], [-5.84, 1.9, 38.72], [-3.19, 0.42, 38.38], [-3.19, 2.81, 37.57], [-14.13, 4.52, 37.84], [-14.13, 0.89, 37.73], [-3.19, 0.32, 36.67], [-0.66, 1.88, 36.74], [-5.54, 3.69, 36.78], [-5.71, 1.88, 36.73], [-0.83, 3.69, 36.78], [-1.87, 1.04, 35.83], [-4.38, 4.59, 35.89], [-4.51, 1.04, 35.83], [-2.0, 4.59, 35.89], [-14.14, 2.91, 35.87], [-6.84, 0.14, 34.99], [-3.19, 1.96, 34.99], [-3.19, 3.66, 34.98], [-6.84, 2.87, 34.11], [-4.49, 4.61, 34.1], [-1.89, 1.06, 34.08], [-1.92, 4.61, 34.09], [-4.51, 1.06, 34.08], [-5.7, 3.79, 33.14], [-0.68, 1.9, 33.18], [-0.72, 3.77, 33.17], [-5.72, 1.91, 33.17], [-3.21, 0.18, 33.31], [-3.2, 2.85, 32.39], [-6.85, 4.67, 31.94], [-6.85, 1.09, 31.91], [-3.22, 0.14, 31.68], [-0.96, 1.96, 31.33], [-5.48, 3.73, 31.31], [-5.42, 1.99, 31.37], [-0.98, 3.74, 31.31], [-2.25, 1.05, 30.64], [-4.17, 4.64, 30.56], [-4.13, 1.09, 30.6], [-2.26, 4.64, 30.56], [-6.87, 2.67, 30.65], [-6.74, 0.07, 29.0], [-3.21, 2.03, 29.35], [-3.3, 3.73, 29.25], [-6.84, 3.27, 39.17], [-11.34, 4.59, 39.31], [-8.98, 0.78, 39.14], [-9.63, 4.59, 39.31], [-12.0, 0.77, 39.13], [-12.68, 3.74, 38.6], [-7.84, 1.9, 38.72], [-8.29, 3.74, 38.59], [-13.14, 1.9, 38.72], [-10.49, 0.42, 38.38], [-10.49, 2.81, 37.57], [-6.84, 4.52, 37.84], [-6.84, 0.89, 37.73], [-10.49, 0.32, 36.67], [-7.96, 1.88, 36.74], [-12.84, 3.69, 36.78], [-13.01, 1.88, 36.73], [-8.13, 3.69, 36.78], [-9.17, 1.04, 35.83], [-11.67, 4.59, 35.89], [-11.81, 1.04, 35.83], [-9.3, 4.59, 35.89], [-6.84, 2.91, 35.87], [-14.14, 0.14, 34.99], [-10.48, 1.96, 34.99], [-10.49, 3.66, 34.98], [-14.13, 2.88, 34.09], [-11.75, 4.61, 34.09], [-9.17, 1.06, 34.09], [-9.2, 4.61, 34.09], [-11.79, 1.06, 34.07], [-12.95, 3.77, 33.16], [-7.96, 1.91, 33.18], [-7.99, 3.79, 33.15], [-12.99, 1.9, 33.18], [-10.46, 0.2, 33.29], [-10.48, 2.84, 32.39], [-14.13, 4.62, 31.94], [-14.13, 1.07, 31.94], [-10.44, 0.16, 31.65], [-8.28, 1.99, 31.4], [-12.69, 3.73, 31.3], [-12.7, 1.96, 31.34], [-8.22, 3.73, 31.33], [-9.54, 1.09, 30.54], [-11.41, 4.65, 30.55], [-11.42, 1.05, 30.58], [-9.51, 4.63, 30.54], [-14.13, 2.87, 30.97], [-13.93, 0.21, 29.2], [-10.36, 1.99, 29.23], [-10.32, 3.71, 29.19]], "largest_force_eV_per_A": 0.108}, "notes_on_the_results": {"warnings": ["ZnPdF₆'s bare levels, and so the dipole, are those of its partly filled plane, and may be far from a real surface's. So may the line-up, where the crystals hardly bond.", "The joined cell has rearranged, moving an atom of F in ZnPdF₆ by 2.2 Å, and another search could end elsewhere.", "The crystals have begun to react or mix, and the values include that. These atoms have lost at least half of their shortest bonds to their own crystal, and are bonded to the other: 1 F of ZnPdF₆ (from Zn to Y), 4 F of ZnPdF₆ (from Pd to Y), 2 F of ZnPdF₆ (from Pd to B) and 2 F of ZnPdF₆ (from Zn to B)."]}, "run_times": ["structure search with the learned potential PET-MAD and D3 (248 atoms): 823 s on 16 vCPUs (AMD EPYC).", "r²SCAN+rVV10 potentials and edges of a bulk crystal in our DFT code (8 atoms): 8 s on 16 vCPUs (AMD EPYC).", "HSE06 band edges of a bulk crystal in our DFT code (8 atoms): 15 s on 16 vCPUs (AMD EPYC).", "r²SCAN+rVV10 relaxation of a slab in our DFT code, 6 runs (104 to 248 atoms): 150 to 4,010 s each on 16 vCPUs (Intel Xeon).", "r²SCAN+rVV10 single point of a slab in our DFT code, 5 runs (104 to 248 atoms): 59 to 663 s each on 16 vCPUs (AMD EPYC, Intel Xeon)."]}